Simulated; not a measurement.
{"subject": "Segregation of Zn to the Σ13 (431)[-111] symmetric tilt boundary of Cu (fcc)", "series": ["Guests at the Σ13 (431)[-111] symmetric tilt boundary of Cu (fcc), in which the guest changes", "Zn at the grain boundaries of Cu (fcc), in which the boundary changes", "Zn at the Σ13 (431)[-111] symmetric tilt boundary of fcc metals, in which the host changes"], "method": "Plane-wave PAW r²SCAN, at a cutoff of 450 eV, with no spin–orbit coupling, zero-point energy or entropy. The periodic cell has 204 sites and one guest for every 0.98 nm² of the boundary, 9.8 Å from its images. Its size is fixed, and its second boundary, whose atoms are held, is 12.2 Å away. The learned potential PET-MAD proposed forms at the boundary from 27 starts. r²SCAN relaxed 9 of those forms, mostly the likeliest to be lowest. The perfect crystal, in a cell of 108 sites, was searched likewise. The starts had the guest both on sites and in holes, and an atom that it replaces goes to the perfect crystal. A guest beside a vacancy wasn't tried, and a large one may lie lower there. Relaxations ran to 0.015 eV/Å, looser than the program's default, on 4 k-points with a Gaussian smearing of 0.25 eV. Each energy is a single point on 25 k-points, at a smearing of 0.15 eV, with a search for lower electronic states, extrapolated to no smearing. In those the program solves a few k-points and interpolates to the rest, which isn't its default, and the search's trials take a coarser mesh. The other cells' meshes are about as dense. The other methods are such single points on r²SCAN's lowest structures, scaled to their own volume of Cu: PBEsol (360 eV, lengths × 0.9964) and RPBE (360 eV, lengths × 1.0269). Neighbours are an element's atoms up to 1.25 times as far as its nearest. A segregation energy is a form's energy less that of the guest's lowest form in the perfect crystal, so a negative one means that the boundary binds it. Whether the guest would dissolve or precipitate isn't tested.", "known_errors": "In our tests on 14 cases in metals, twice the area moved the lowest segregation energy by 0.04 eV on average (6% of the mean size, and at most 0.20 eV), and the change in the work of separation by 0.05 eV on average (5% of the mean size, and at most 0.39 eV). Harder searches on other potentials found a form over 0.05 eV lower, in the bulk or at the boundary, in none of 40 random cases, and on the faces in 1 of 40.", "lab_check": "This sort missed its lab check, of segregation energies in metals. Differences between guests' enthalpies in one metal were off by 0.43 eV, or 139% of their measured size. The median of three of our higher-energy boundaries stood for a polycrystal. Ours is the lowest site's energy at 0 K, while a measurement is made hot, and averages over many sites.", "clean_boundary": {"method": "r²SCAN", "crystal": "fcc", "sigma": 13, "disorientation_deg": 27.8, "energy_J_m2": 0.94, "excess_volume_A": 0.28, "work_of_separation_J_m2": 2.81, "roomiest_hole_radius_A": 1.92, "roomiest_hole_radius_in_the_bulk_A": 1.79, "repeat_in_coincidence_cells": 1, "found_by": "A search of 692 trials on interatomic potentials, ranked by the learned PET-MAD, varied the grains' slide, the boundary's number of atoms and its repeat, at the crystal's composition. r²SCAN relaxed the lowest candidates, and this is the lowest of those that ended soundly, or the simplest that ties with it. Another form lies within 3% of its energy."}, "in_the_perfect_crystal": [{"form": "in place of Cu", "r²SCAN": {"site_without_the_guest": {"neighbours": "12 Cu at a mean 2.53 Å", "Voronoi_volume_A3": 11.4}, "guest_to_neighbours_A": {"Cu": [2.54, 2.54, 2.54, 2.54, 2.54, 2.54, 2.54, 2.54, 2.54, 2.54, 2.54, 2.54]}, "guest_Voronoi_volume_A3": 11.6, "largest_move_of_the_host_A": 0.02, "guest_Bader_charge_e": 0.24}}], "at_the_boundary": [{"form": "in place of Cu, on the plane (the roomiest site)", "such_places_per_nm2": 3.07, "r²SCAN": {"site_without_the_guest": {"neighbours": "13 Cu at a mean 2.74 Å", "Voronoi_volume_A3": 13.7}, "guest_to_neighbours_A": {"Cu": [2.52, 2.54, 2.57, 2.58, 2.61, 2.62, 2.65, 2.67, 2.67, 3.11, 3.11]}, "guest_Voronoi_volume_A3": 14.0, "largest_move_of_the_host_A": 0.05, "guest_Bader_charge_e": 0.31, "segregation_energy_eV": -0.19}}, {"form": "in place of Cu, on the plane", "such_places_per_nm2": 3.07, "r²SCAN": {"site_without_the_guest": {"neighbours": "13 Cu at a mean 2.66 Å", "Voronoi_volume_A3": 12.8}, "guest_to_neighbours_A": {"Cu": [2.44, 2.52, 2.56, 2.57, 2.63, 2.64, 2.67, 2.67, 2.68, 2.82, 2.82, 2.88, 2.9]}, "guest_Voronoi_volume_A3": 13.1, "largest_move_of_the_host_A": 0.04, "guest_Bader_charge_e": 0.27, "segregation_energy_eV": -0.12}}, {"form": "in place of Cu, 1.6 Å from the plane", "such_places_per_nm2": 6.14, "r²SCAN": {"site_without_the_guest": {"neighbours": "11 Cu at a mean 2.56 Å", "Voronoi_volume_A3": 12.3}, "guest_to_neighbours_A": {"Cu": [2.45, 2.49, 2.53, 2.53, 2.58, 2.62, 2.63, 2.65, 2.67, 2.68, 2.69]}, "guest_Voronoi_volume_A3": 12.8, "largest_move_of_the_host_A": 0.17, "guest_Bader_charge_e": 0.26, "segregation_energy_eV": -0.1}}, {"form": "in place of Cu, 3.1 Å from the plane", "such_places_per_nm2": 6.14, "r²SCAN": {"site_without_the_guest": {"neighbours": "11 Cu at a mean 2.53 Å", "Voronoi_volume_A3": 11.9}, "guest_to_neighbours_A": {"Cu": [2.47, 2.48, 2.5, 2.51, 2.53, 2.55, 2.58, 2.58, 2.6, 2.62, 2.63]}, "guest_Voronoi_volume_A3": 12.3, "largest_move_of_the_host_A": 0.06, "guest_Bader_charge_e": 0.25, "segregation_energy_eV": -0.06}}, {"form": "in place of Cu, on the plane", "such_places_per_nm2": 3.07, "r²SCAN": {"site_without_the_guest": {"neighbours": "11 Cu at a mean 2.50 Å", "Voronoi_volume_A3": 11.4}, "guest_to_neighbours_A": {"Cu": [2.48, 2.48, 2.49, 2.5, 2.5, 2.53, 2.55, 2.55, 2.55, 2.56, 2.56]}, "guest_Voronoi_volume_A3": 11.7, "largest_move_of_the_host_A": 0.05, "guest_Bader_charge_e": 0.19, "segregation_energy_eV": -0.05}}, {"form": "in place of Cu, on the plane", "such_places_per_nm2": 3.07, "r²SCAN": {"site_without_the_guest": {"neighbours": "9 Cu at a mean 2.42 Å", "Voronoi_volume_A3": 11.4}, "guest_to_neighbours_A": {"Cu": [2.3, 2.3, 2.43, 2.45, 2.45, 2.5, 2.52, 2.53, 2.53]}, "guest_Voronoi_volume_A3": 11.7, "largest_move_of_the_host_A": 0.04, "guest_Bader_charge_e": 0.16, "segregation_energy_eV": -0.05}}, {"form": "in place of Cu, 3.5 Å from the plane (the tightest site)", "such_places_per_nm2": 6.14, "r²SCAN": {"site_without_the_guest": {"neighbours": "12 Cu at a mean 2.52 Å", "Voronoi_volume_A3": 11.3}, "guest_to_neighbours_A": {"Cu": [2.44, 2.5, 2.51, 2.51, 2.51, 2.52, 2.52, 2.55, 2.57, 2.58, 2.6, 2.65]}, "guest_Voronoi_volume_A3": 11.5, "largest_move_of_the_host_A": 0.03, "guest_Bader_charge_e": 0.24, "segregation_energy_eV": 0.0}}], "lowest_form": {"segregation_energy_eV": {"r²SCAN": -0.19, "PBEsol": -0.2, "RPBE": -0.18}, "agreement": "The methods agree on the sign. In r²SCAN, PBEsol and RPBE the boundary binds the guest. They span 0.02 eV, or 10% of the largest."}, "cohesion": {"method": "The cell is parted at the weakest cut that was found for the clean boundary (others may be as weak) by 13 Å of vacuum, with a dipole correction, and relaxed. The change in the work of separation is the guest's energy on the faces less that in its lowest form at the boundary (Rice and Wang's measure), so a positive one strengthens it and a negative one embrittles it. This is ideal brittle parting, with no plasticity, and it matters only as far as the guest gathers there. r²SCAN relaxed 4 of the potential's forms on the faces.", "lab_check": "This sort passed its lab check, of the sign of a guest's effect on cohesion in metals. Most of those measurements are loose, and the size of the change is unchecked.", "with_the_guest_in_its_lowest_form_on_or_just_under_either_face": {"form": "added, 0.4 Å beyond the outermost plane of a face", "r²SCAN": {"guest_to_neighbours_A": {"Cu": [2.47, 2.48, 2.49, 2.49, 2.51, 2.52]}, "largest_move_of_the_host_A": 0.11, "guest_Bader_charge_e": 0.17, "change_in_work_function_eV": -0.03, "segregation_energy_eV": -0.37}, "change_in_work_of_separation_eV_per_guest": {"r²SCAN": -0.18, "PBEsol": -0.19, "RPBE": -0.13}, "at_this_coverage": {"r²SCAN": {"J_m2": -0.03, "percent_of_the_clean_work": -1.0}}, "agreement": "The methods agree on the sign. In r²SCAN, PBEsol and RPBE it lowers the work of separation of the boundary. They span 0.06 eV, or 32% of the largest."}, "with_the_guest_left_where_that_cut_finds_it": {"form": "in place of Cu, 0.7 Å beneath the outermost plane of a face, though open to the vacuum", "r²SCAN": {"site_without_the_guest": {"neighbours": "9 Cu at a mean 2.51 Å"}, "guest_to_neighbours_A": {"Cu": [2.47, 2.49, 2.5, 2.51, 2.54, 2.55, 2.67, 2.7, 2.71]}, "largest_move_of_the_host_A": 0.03, "guest_Bader_charge_e": 0.24, "change_in_work_function_eV": -0.02, "segregation_energy_eV": -0.25}, "change_in_work_of_separation_eV_per_guest": {"r²SCAN": -0.06, "PBEsol": -0.05, "RPBE": -0.03}, "at_this_coverage": {"r²SCAN": {"J_m2": -0.01, "percent_of_the_clean_work": -0.3}}, "agreement": "In r²SCAN it lowers the work of this parting, which isn't the easiest. In PBEsol and RPBE the value is within 0.05 eV of zero. They span 0.03 eV, or 50% of the largest."}}, "structure": {"about": "The lowest form at the boundary, relaxed in r²SCAN, in Å, from the guest outwards. The boundary is normal to z.", "cell": [[8.258, 5.263, 0.0], [-2.064, 10.526, 0.0], [0.0, 0.0, 24.396]], "atoms": "Zn 0.00 0.00 0.00; Cu -2.28 -1.07 0.03; Cu -0.25 -2.53 0.02; Cu -0.28 2.19 -1.32; Cu -0.28 2.18 1.35; Cu 1.87 0.86 -1.60; Cu 1.86 0.85 1.63; Cu 1.81 -1.56 -1.15; Cu 1.80 -1.58 1.19; Cu -2.30 1.37 0.01; Cu -0.21 0.45 -3.07; Cu -0.29 -1.97 -2.39; Cu -0.22 0.44 3.11; Cu -0.30 -1.98 2.42; Cu -2.31 -0.51 -2.20; Cu -2.33 -0.52 2.25; Cu 1.81 2.74 0.02; Cu -2.32 1.86 -2.74; Cu 1.81 -0.95 -3.50; Cu -2.33 1.85 2.78; Cu 1.79 -0.96 3.54; Cu -2.34 -3.09 -1.31; Cu 3.96 -1.07 0.03; Cu -2.35 -3.11 1.34; Cu 3.90 1.36 0.01; Cu -0.19 4.20 0.03; Cu 1.84 -3.90 0.01; Cu 1.77 3.30 -2.38; Cu 1.76 3.29 2.42; Cu 3.89 -0.50 -2.19; Cu 3.88 -0.51 2.24; Cu -2.33 3.70 -1.15; Cu -2.34 3.69 1.19; Cu -4.33 0.85 -1.57; Cu -0.20 -4.41 -1.58; Cu -4.34 0.84 1.60; Cu -0.21 -4.42 1.61; Cu 1.81 -3.40 -2.74; Cu 1.82 1.47 -4.13; Cu 1.80 -3.41 2.78; Cu -0.26 2.86 -3.79; Cu 1.81 1.46 4.17; Cu -0.27 2.85 3.83; Cu -0.25 -1.37 -4.85; Cu -2.32 -2.40 -3.79; Cu -0.26 -1.38 4.89; Cu -2.33 -2.41 3.83; Cu -2.30 0.06 -4.55; Cu 3.88 1.87 -2.74; Cu 3.86 -3.09 -1.30; Cu 3.87 1.86 2.78; Cu 3.85 -3.11 1.34; Cu -2.30 0.05 4.59; Cu -4.37 2.74 0.02; Cu -0.24 4.76 -2.19; Cu -0.26 4.75 2.24; Cu 3.84 3.68 1.19; Cu 3.85 3.70 -1.15; Cu -0.24 -3.80 -4.12; Cu -2.05 -5.26 -0.01; Cu -0.25 -3.81 4.16; Cu 2.07 5.26 -0.01; Cu -0.24 1.06 -5.56; Cu -4.39 -0.95 -3.50; Cu -0.24 1.06 5.60; Cu -4.40 -0.96 3.54; Cu 3.87 -2.40 -3.78; Cu 3.86 -2.41 3.83; Cu 3.90 0.06 -4.55; Cu -2.32 4.31 -3.50; Cu 3.89 0.06 4.59; Cu -2.34 4.30 3.54; Cu -2.27 -4.82 -3.05; Cu 1.81 -2.79 -5.19; Cu -2.28 -4.83 3.09; Cu -4.37 1.47 -4.12; Cu 1.82 -0.34 -5.92; Cu 1.80 -2.79 5.24; Cu -2.32 2.48 -5.19; Cu -4.38 1.46 4.16; Cu -2.33 2.47 5.24; Cu 1.82 -0.35 5.96; Cu 1.81 3.90 -4.85; Cu 1.80 3.89 4.89; Cu 1.85 5.71 -3.05; Cu 1.85 5.70 3.09; Cu -2.31 -1.78 -6.25; Cu -2.32 -1.79 6.29; Cu 3.87 2.48 -5.20; Cu 3.87 2.47 5.24; Cu -0.23 5.33 -4.55; Cu -0.24 5.32 4.59; Cu -0.25 3.48 -6.24; Cu 1.81 2.08 -6.61; Cu -0.25 3.47 6.29; Cu 1.81 2.07 6.65; Cu -2.30 -4.20 -5.55; Cu -0.25 -3.19 -6.61; Cu -0.23 -0.76 -7.32; Cu -4.37 -0.34 -5.92; Cu -2.30 0.66 -6.97; Cu -2.30 -4.21 5.59; Cu -0.26 -3.20 6.65; Cu -0.24 -0.76 7.36; Cu -4.38 -0.35 5.96; Cu -2.30 0.65 7.01; Cu 3.88 -1.78 -6.24; Cu 3.88 -1.79 6.29; Cu -2.36 -7.23 -2.37; Cu -2.37 -7.24 2.42; Cu 3.90 0.66 -6.97; Cu 3.89 0.66 7.01; Cu 1.81 -2.19 -7.61; Cu -0.24 -5.61 -5.92; Cu 1.80 -2.19 7.66; Cu -0.25 -5.62 5.96; Cu -4.38 2.07 -6.61; Cu -0.24 1.67 -8.04; Cu -4.39 2.07 6.65; Cu -0.25 1.66 8.09; Cu -2.32 3.07 -7.61; Cu -2.32 -6.63 -4.85; Cu 1.83 -4.60 -6.97; Cu -2.33 -6.64 4.89; Cu -2.33 3.07 7.66; Cu 1.84 0.28 -8.38; Cu 1.83 -4.61 7.01; Cu 1.83 6.33 -5.55; Cu 1.84 0.27 8.42; Cu 1.82 6.32 5.59; Cu 1.83 4.51 -7.32; Cu 1.83 4.50 7.36; Cu -2.29 -1.18 -8.66; Cu 3.87 3.07 -7.61; Cu -2.29 -1.18 8.71; Cu -2.31 -3.60 -8.04; Cu 3.87 3.07 7.66; Cu -2.31 -3.60 8.08; Cu -4.35 0.28 -8.38; Cu -0.28 -2.57 -9.11; Cu -4.36 0.27 8.42; Cu -0.28 -2.57 9.15; Cu 3.90 -1.18 -8.66; Cu -0.23 4.09 -8.66; Cu 3.90 -1.18 8.71; Cu -0.23 4.08 8.71; Cu 1.79 2.70 -9.11; Cu 1.78 2.69 9.15; Cu -2.30 -6.02 -7.31; Cu -0.23 -4.99 -8.37; Cu -2.30 -6.02 7.36; Cu -2.30 1.27 -9.43; Cu -0.19 -0.16 -9.79; Cu -0.23 -4.99 8.42; Cu -2.30 1.27 9.47; Cu -0.20 -0.17 9.83; Cu 1.82 -1.62 -9.96; Cu 3.90 1.27 -9.43; Cu 1.82 -1.63 10.01; Cu 3.89 1.27 9.47; Cu 1.83 -3.99 -9.43; Cu 1.83 -3.99 9.47; Cu -4.41 2.69 -9.11; Cu -4.41 2.69 9.15; Cu 1.82 6.93 -8.04; Cu 1.82 6.93 8.08; Cu -0.29 2.29 -10.58; Cu -2.31 3.64 -9.96; Cu -0.29 2.29 10.63; Cu -2.31 3.63 10.01; Cu 1.84 0.97 -10.86; Cu 1.84 0.97 10.90; Cu 1.87 5.10 -9.79; Cu 1.87 5.10 9.83; Cu -2.36 -2.98 -10.58; Cu -2.30 -0.56 -11.01; Cu -2.36 -2.98 10.63; Cu 3.89 3.64 -9.96; Cu -2.30 -0.56 11.05; Cu 3.88 3.63 10.01; Cu -2.26 -5.43 -9.79; Cu -2.26 -5.43 9.83; Cu 3.84 -2.98 -10.58; Cu -0.22 -4.29 -10.86; Cu 3.84 -2.98 10.63; Cu 3.90 -0.56 -11.01; Cu -0.22 -4.29 10.90; Cu 3.90 -0.56 11.05; Cu -4.35 0.97 -10.86; Cu -4.35 0.97 10.90; Cu -0.23 4.70 -11.01; Cu -0.23 4.70 11.05; Cu -0.26 0.39 -12.18; Cu 1.74 -1.06 -12.18; Cu -0.51 -2.13 -12.18; Cu -2.34 1.78 -12.18; Cu 1.55 3.14 -12.18; Cu 1.79 -3.49 -12.18; Cu 3.85 1.78 -12.18; Cu -2.39 4.20 -12.18; Cu -2.32 -4.87 -12.18; Cu 3.80 4.20 -12.18; Cu 1.81 5.66 -12.18; Cu -2.58 -7.39 -12.18"}, "run_times": ["relaxations with the learned potential PET-MAD, which propose the guest's sites, 3 runs (108 to 204 atoms): 98 to 261 s each on 16 vCPUs (AMD EPYC, Intel Xeon).", "r²SCAN relaxation, 4 runs (108 to 109 atoms): 78 to 178 s each on 8 vCPUs (AMD EPYC).", "r²SCAN single point, with a search for lower electronic states, in the DFT code (108 atoms): 354 s on 16 vCPUs (AMD EPYC).", "r²SCAN single point, with a search for lower electronic states, in the DFT code, 2 runs (108 to 204 atoms): 32 to 66 s each on one H200.", "PBEsol stresses of the perfect crystal, for its lattice, in the DFT code (1 atoms): 4 s on 16 vCPUs (AMD EPYC).", "PBEsol single point, with a search for lower electronic states, in the DFT code, 2 runs (108 atoms): 319 to 584 s each on 8 vCPUs (AMD EPYC).", "RPBE stresses of the perfect crystal, for its lattice, in the DFT code (1 atoms): 5 s on 16 vCPUs (AMD EPYC).", "RPBE single point, with a search for lower electronic states, in the DFT code, 2 runs (108 atoms): 466 to 612 s each on 8 vCPUs (AMD EPYC).", "r²SCAN relaxation, 19 runs (204 to 205 atoms): 140 to 850 s each on 16 vCPUs (AMD EPYC, AMD EPYC 9755, Intel Xeon).", "r²SCAN single point, with a search for lower electronic states, in the DFT code, 8 runs (204 atoms): 577 to 2,076 s each on 32 vCPUs (AMD EPYC, Intel Xeon).", "PBEsol single point, with a search for lower electronic states, in the DFT code (204 atoms): 1,915 s on 16 vCPUs (Intel Xeon Platinum 8124M).", "PBEsol single point, with a search for lower electronic states, in the DFT code, 2 runs (204 atoms): 27 to 35 s each on one H200.", "RPBE single point, with a search for lower electronic states, in the DFT code (204 atoms): 924 s on 16 vCPUs (AMD EPYC).", "RPBE single point, with a search for lower electronic states, in the DFT code, 2 runs (204 atoms): 30 to 37 s each on one H200.", "r²SCAN single point, with a search for lower electronic states, in the DFT code, 3 runs (204 to 205 atoms): 68 to 81 s each on one H100.", "PBEsol single point, with a search for lower electronic states, in the DFT code, 2 runs (204 to 205 atoms): 35 to 36 s each on one H100.", "RPBE single point, with a search for lower electronic states, in the DFT code, 2 runs (204 to 205 atoms): 40 s each on one H100."]}